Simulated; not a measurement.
{"series": "Thermal ALD from MoO2Br2 and SiH4 and then H2", "what_changes": "the film or its face", "about": "These values are gathered from the members' own records, and the series may have further members that aren't given here. A pair of members is compared in the methods that have both. The methods disagree on it if two put it in opposite orders, each by more than any stated margin, and it's otherwise too close to tell if one is within that margin. Signs are counted likewise. A percentage is null where the mean size is within the margin. Agreement between methods doesn't show that they're right.", "quantities": [{"quantity": "the lowest temperature at which the film grows, limited or not, in K", "methods_and_checks": ["Our own mean-field simulations of thermal ALD on one face of the film, every 25 °C from 50 to 650 °C, with rate constants from plane-wave DFT: rev-vdW-DF2's structures and vibrations, and each functional's single points. Doses are 10 Pa of the precursor for 2 s and 100 Pa of each co-reactant for 10 s. optB88-vdW is close kin to rev-vdW-DF2, and RPBE has no dispersion, which can give a molecule a false barrier to landing. The model has only the film's own surface and buries free carbon only where a quantity says so, so it can miss the decomposition that ends a real window. It assumes that by-products never return, so that an uphill cycle can run, that a dose of Si or B limits itself, and that just one layer of a compound film can react in a cycle, and mixes freely. It also assumes that H and a co-reactant's own species don't crowd the precursor's, though in DFT's layers they do. Many windows rest on that, so a note gives rev-vdW-DF2's value with shared crowding where it differs. Each cycle has its own list of steps, whose choice can change a carbon-bearing precursor's growth hundreds of times, and decide whether there is any. A full layer can jam, since a step's products need their whole size in it, which can give a false lack of growth. Growth can be very sensitive to those sizes: making one residue 7% smaller cut one cycle's a hundredfold, and giving fragments that differ only in H their own sizes, in place of one, moved some onsets by over 200 K, in several functionals alike. Growth counts as the film's where it's near its composition, the precursor doesn't go on depositing with its residues, and no one foreign solid stays favoured, with over one atom a nm² of its foreign elements on the face, through all the doses (in unlimited growth, the precursor's) of the last cycle, or of most of the last ones where they swing. One usually is after some dose, so a real film may be impure. Growth doesn't count as self-limited where a longer dose of the precursor, or of a co-reactant with Al or Zn, was found to raise the deposit steeply, to several layers. All four functionals put every checked deposition from a halide, a carbonyl or RuO4 too far uphill, by about half of its enthalpy's mean size, so a lack of growth, or etching, may be false even where they agree. This model missed our pass mark against published processes (70% of each outcome right, and temperatures within 50 K, better than guessing their median and 75% in order). So did an earlier version, whose cases guided its changes. It ran at its own doses, on flat faces, and is fitted to no case, but wasn't built blind to any. Growth counted, self-limited or not, at any temperature that the paper tried, unless one foreign solid stayed favoured. The figures are rev-vdW-DF2's. Its new cases are too few for a pass. Of 6 processes that grew the metal, it grew it in 3, but all of those are just old cases with one more dose. In 6 that grew an oxide or a nitride, it grew no metal, but nothing else either. For 7 precursors, its temperatures of decomposition were a mean 219 K from the published ones (42% of the absolute temperature; +162 K with its sign), or 120 K (23%; +40 K) if their carbon can become graphite, against 85 K for guessing their median. Many of the published ones are only upper bounds, and one is disputed. On the old cases, which are no test of the changes, it grew the metal in 19 of the 24 that did (RPBE in 4, and rev-vdW-DF2 in 2 if every adsorbate crowds every other), and wrongly in 3 of the 11 that didn't. It was off by 78 K (16%; +58 K) in 18 lowest reported temperatures of growth, against 47 K for guessing, and by 267 K (50%; +255 K) in 8 of decomposition, or 126 K (24%; +37 K) with graphite, against 86 K. Temperatures outside 50 to 650 °C count as those ends, and without graphite 9 of the 15 precursors didn't decompose below 650 °C. Most of the processes that grew the metal burn the ligands of Ru, Rh or Ir, and none confirms the model's growth from a chloride, or of a silicide or an aluminide. The model also missed our pass mark on published processes for Co, Cu, Ni, Pt, W and four nitrides, with no silicide or aluminide among them. They were listed beforehand, but the model was then changed after runs on closely related cycles, and a few weren't calculated. In rev-vdW-DF2 it grew the metal in 13 of 15 that did (7 if every adsorbate crowds every other, and 4 in RPBE), though two of those were only a Cu precursor's own decomposition. The count stayed at 13 until more of nitrogen's steps were added, which made it 14, but that came after these results had been seen, so the gain is no test. It grew the metal in just 2 of 12 more that had been set aside as poorer tests. It grew a conducting nitride in 2 of 10 that did, and only from 450 °C. Of 28 that gave an oxide, another nitride or nothing, it wrongly grew the conductor in 11 (4 with that crowding), and nothing in 14. With O₂ or O₃ as the only co-reactant, all 12 processes of Co, Cu, Ni and W really gave oxides, but it gave the metal in 7. It was off by a mean 122 K (23% of the absolute temperature; +89 K with its sign) in 11 lowest reported temperatures of growth, most of all on the nitrides, against 79 K for guessing their median. In 11 temperatures of decomposition, many only bounds and none on Cu or Ni, it was off by 264 K (51%; +264 K), or 135 K (26%; +84 K) with graphite, against 66 K. Those figures count as 650 °C the 2 that didn't grow below that, and the 7 that didn't decompose (1 with graphite)."], "members": [{"member": "Mo₃Si(110)", "note": "None up to 923 K in rev-vdW-DF2, r²SCAN+rVV10, optB88-vdW and RPBE. SiO leaves as fast as its vapour pressure in the model allows at 550 to 650 °C in rev-vdW-DF2; 550 to 650 °C in optB88-vdW; 425 to 550 °C in RPBE. That rate is an upper bound, and the pressure can be several powers of ten off, so any etching, onset or end of growth there is unsure. At 125 °C in r²SCAN+rVV10; 150 °C in optB88-vdW the cycles don't settle, but swing, and their mean is given. Such swings need the model's uniform layer, and may not be real. Near or below the simulated amounts of O*, DFT's layers rebuild the face or react, so their saturation is unsure, and a real face may go on reacting."}, {"member": "Mo₅Si₃(110)", "note": "None up to 923 K in rev-vdW-DF2, r²SCAN+rVV10, optB88-vdW and RPBE. MoOBr2 or SiO leaves as fast as its vapour pressure in the model allows at 550 to 650 °C in rev-vdW-DF2; 375 °C in r²SCAN+rVV10; 550 to 650 °C in optB88-vdW; 425 to 550 °C in RPBE. That rate is an upper bound, and the pressure can be several powers of ten off, so any etching, onset or end of growth there is unsure. Near or below the simulated amounts of O*, DFT's layers rebuild the face or react, so their saturation is unsure, and a real face may go on reacting."}, {"member": "hexagonal MoSi₂(10-11)", "note": "None up to 923 K in rev-vdW-DF2, r²SCAN+rVV10 and optB88-vdW. The cycles already deposit from 848 K in rev-vdW-DF2 (solid SiO2), 848 K in optB88-vdW (solid SiO2) and 698 K in RPBE (solid SiO2), and only the favouring of that solid keeps this from counting. How much of it would form wasn't calculated. MoOBr3 or SiO leaves as fast as its vapour pressure in the model allows at 550 to 650 °C in rev-vdW-DF2; 75 and 550 to 650 °C in optB88-vdW; 425 to 525 °C in RPBE. That rate is an upper bound, and the pressure can be several powers of ten off, so any etching, onset or end of growth there is unsure. Near or below the simulated amounts of O*, DFT's layers rebuild the face or react, so their saturation is unsure, and a real face may go on reacting.", "RPBE": 773.0}, {"member": "tetragonal MoSi₂(110)", "note": "None up to 923 K in r²SCAN+rVV10. The cycles already deposit from 548 K in rev-vdW-DF2 (solid SiO2), 573 K in r²SCAN+rVV10 (solid SiO2), 598 K in optB88-vdW (solid SiO2) and 498 K in RPBE (solid SiO2), and only the favouring of that solid keeps this from counting. How much of it would form wasn't calculated. MoO2Br or SiO leaves as fast as its vapour pressure in the model allows at 550 to 650 °C in rev-vdW-DF2; 500 to 550 °C in r²SCAN+rVV10; 500 to 650 °C in optB88-vdW; 425 to 550 °C in RPBE. That rate is an upper bound, and the pressure can be several powers of ten off, so any etching, onset or end of growth there is unsure. At 350 to 400 °C in rev-vdW-DF2; 400 °C in r²SCAN+rVV10 the cycles don't settle, but swing, and their mean is given. Such swings need the model's uniform layer, and may not be real.", "rev-vdW-DF2": 898.0, "optB88-vdW": 923.0, "RPBE": 773.0}, {"member": "tetragonal MoSi₂(112)", "note": "None up to 923 K in r²SCAN+rVV10 and RPBE. The cycles already deposit from 848 K in rev-vdW-DF2 (solid SiO2) and 848 K in optB88-vdW (solid SiO2), and only the favouring of that solid keeps this from counting. How much of it would form wasn't calculated. SiO leaves as fast as its vapour pressure in the model allows at 550 to 650 °C in rev-vdW-DF2; 550 to 650 °C in optB88-vdW; 425 to 475 °C in RPBE. That rate is an upper bound, and the pressure can be several powers of ten off, so any etching, onset or end of growth there is unsure. Near or below the simulated amounts of O*, DFT's layers rebuild the face or react, so their saturation is unsure, and a real face may go on reacting.", "rev-vdW-DF2": 923.0, "optB88-vdW": 923.0}], "agreement": {"margin": 25.0, "all methods but RPBE": {"on_each_member's_sign": {"agree": 2, "disagree": 0}, "on_each_pair's_order": {"agree": 0, "disagree": 0, "too_close_to_tell": 1}}, "all methods": {"on_each_member's_sign": {"agree": 2, "disagree": 0}, "on_each_pair's_order": {"agree": 0, "disagree": 0, "too_close_to_tell": 1}}, "optB88-vdW against rev-vdW-DF2": {"on_each_member's_sign": {"agree": 2, "disagree": 0}, "on_each_pair's_order": {"agree": 0, "disagree": 0, "too_close_to_tell": 1}, "mean_difference": 12.5, "mean_absolute_difference_as_percent_of_the_mean_size": 1.4, "mean_absolute_difference_in_changes_between_members_as_percent_of_their_mean_size": null}}}, {"quantity": "the width of the film's window of self-limited growth up to 400 °C, in K (25 for each temperature in it)", "methods_and_checks": ["Our own mean-field simulations of thermal ALD on one face of the film, every 25 °C from 50 to 650 °C, with rate constants from plane-wave DFT: rev-vdW-DF2's structures and vibrations, and each functional's single points. Doses are 10 Pa of the precursor for 2 s and 100 Pa of each co-reactant for 10 s. optB88-vdW is close kin to rev-vdW-DF2, and RPBE has no dispersion, which can give a molecule a false barrier to landing. The model has only the film's own surface and buries free carbon only where a quantity says so, so it can miss the decomposition that ends a real window. It assumes that by-products never return, so that an uphill cycle can run, that a dose of Si or B limits itself, and that just one layer of a compound film can react in a cycle, and mixes freely. It also assumes that H and a co-reactant's own species don't crowd the precursor's, though in DFT's layers they do. Many windows rest on that, so a note gives rev-vdW-DF2's value with shared crowding where it differs. Each cycle has its own list of steps, whose choice can change a carbon-bearing precursor's growth hundreds of times, and decide whether there is any. A full layer can jam, since a step's products need their whole size in it, which can give a false lack of growth. Growth can be very sensitive to those sizes: making one residue 7% smaller cut one cycle's a hundredfold, and giving fragments that differ only in H their own sizes, in place of one, moved some onsets by over 200 K, in several functionals alike. Growth counts as the film's where it's near its composition, the precursor doesn't go on depositing with its residues, and no one foreign solid stays favoured, with over one atom a nm² of its foreign elements on the face, through all the doses (in unlimited growth, the precursor's) of the last cycle, or of most of the last ones where they swing. One usually is after some dose, so a real film may be impure. Growth doesn't count as self-limited where a longer dose of the precursor, or of a co-reactant with Al or Zn, was found to raise the deposit steeply, to several layers. All four functionals put every checked deposition from a halide, a carbonyl or RuO4 too far uphill, by about half of its enthalpy's mean size, so a lack of growth, or etching, may be false even where they agree. This model missed our pass mark against published processes (70% of each outcome right, and temperatures within 50 K, better than guessing their median and 75% in order). So did an earlier version, whose cases guided its changes. It ran at its own doses, on flat faces, and is fitted to no case, but wasn't built blind to any. Growth counted, self-limited or not, at any temperature that the paper tried, unless one foreign solid stayed favoured. The figures are rev-vdW-DF2's. Its new cases are too few for a pass. Of 6 processes that grew the metal, it grew it in 3, but all of those are just old cases with one more dose. In 6 that grew an oxide or a nitride, it grew no metal, but nothing else either. For 7 precursors, its temperatures of decomposition were a mean 219 K from the published ones (42% of the absolute temperature; +162 K with its sign), or 120 K (23%; +40 K) if their carbon can become graphite, against 85 K for guessing their median. Many of the published ones are only upper bounds, and one is disputed. On the old cases, which are no test of the changes, it grew the metal in 19 of the 24 that did (RPBE in 4, and rev-vdW-DF2 in 2 if every adsorbate crowds every other), and wrongly in 3 of the 11 that didn't. It was off by 78 K (16%; +58 K) in 18 lowest reported temperatures of growth, against 47 K for guessing, and by 267 K (50%; +255 K) in 8 of decomposition, or 126 K (24%; +37 K) with graphite, against 86 K. Temperatures outside 50 to 650 °C count as those ends, and without graphite 9 of the 15 precursors didn't decompose below 650 °C. Most of the processes that grew the metal burn the ligands of Ru, Rh or Ir, and none confirms the model's growth from a chloride, or of a silicide or an aluminide. The model also missed our pass mark on published processes for Co, Cu, Ni, Pt, W and four nitrides, with no silicide or aluminide among them. They were listed beforehand, but the model was then changed after runs on closely related cycles, and a few weren't calculated. In rev-vdW-DF2 it grew the metal in 13 of 15 that did (7 if every adsorbate crowds every other, and 4 in RPBE), though two of those were only a Cu precursor's own decomposition. The count stayed at 13 until more of nitrogen's steps were added, which made it 14, but that came after these results had been seen, so the gain is no test. It grew the metal in just 2 of 12 more that had been set aside as poorer tests. It grew a conducting nitride in 2 of 10 that did, and only from 450 °C. Of 28 that gave an oxide, another nitride or nothing, it wrongly grew the conductor in 11 (4 with that crowding), and nothing in 14. With O₂ or O₃ as the only co-reactant, all 12 processes of Co, Cu, Ni and W really gave oxides, but it gave the metal in 7. It was off by a mean 122 K (23% of the absolute temperature; +89 K with its sign) in 11 lowest reported temperatures of growth, most of all on the nitrides, against 79 K for guessing their median. In 11 temperatures of decomposition, many only bounds and none on Cu or Ni, it was off by 264 K (51%; +264 K), or 135 K (26%; +84 K) with graphite, against 66 K. Those figures count as 650 °C the 2 that didn't grow below that, and the 7 that didn't decompose (1 with graphite)."], "members": [{"member": "Mo₃Si(110)", "note": "SiO leaves as fast as its vapour pressure in the model allows at 550 to 650 °C in rev-vdW-DF2; 550 to 650 °C in optB88-vdW; 425 to 550 °C in RPBE. That rate is an upper bound, and the pressure can be several powers of ten off, so any etching, onset or end of growth there is unsure. At 125 °C in r²SCAN+rVV10; 150 °C in optB88-vdW the cycles don't settle, but swing, and their mean is given. Such swings need the model's uniform layer, and may not be real. Near or below the simulated amounts of O*, DFT's layers rebuild the face or react, so their saturation is unsure, and a real face may go on reacting.", "rev-vdW-DF2": 0.0, "r²SCAN+rVV10": 0.0, "optB88-vdW": 0.0, "RPBE": 0.0}, {"member": "Mo₅Si₃(110)", "note": "MoOBr2 or SiO leaves as fast as its vapour pressure in the model allows at 550 to 650 °C in rev-vdW-DF2; 375 °C in r²SCAN+rVV10; 550 to 650 °C in optB88-vdW; 425 to 550 °C in RPBE. That rate is an upper bound, and the pressure can be several powers of ten off, so any etching, onset or end of growth there is unsure. Near or below the simulated amounts of O*, DFT's layers rebuild the face or react, so their saturation is unsure, and a real face may go on reacting.", "rev-vdW-DF2": 0.0, "r²SCAN+rVV10": 0.0, "optB88-vdW": 0.0, "RPBE": 0.0}, {"member": "hexagonal MoSi₂(10-11)", "note": "MoOBr3 or SiO leaves as fast as its vapour pressure in the model allows at 550 to 650 °C in rev-vdW-DF2; 75 and 550 to 650 °C in optB88-vdW; 425 to 525 °C in RPBE. That rate is an upper bound, and the pressure can be several powers of ten off, so any etching, onset or end of growth there is unsure. Near or below the simulated amounts of O*, DFT's layers rebuild the face or react, so their saturation is unsure, and a real face may go on reacting.", "rev-vdW-DF2": 0.0, "r²SCAN+rVV10": 0.0, "optB88-vdW": 0.0, "RPBE": 0.0}, {"member": "tetragonal MoSi₂(110)", "note": "MoO2Br or SiO leaves as fast as its vapour pressure in the model allows at 550 to 650 °C in rev-vdW-DF2; 500 to 550 °C in r²SCAN+rVV10; 500 to 650 °C in optB88-vdW; 425 to 550 °C in RPBE. That rate is an upper bound, and the pressure can be several powers of ten off, so any etching, onset or end of growth there is unsure. At 350 to 400 °C in rev-vdW-DF2; 400 °C in r²SCAN+rVV10 the cycles don't settle, but swing, and their mean is given. Such swings need the model's uniform layer, and may not be real.", "rev-vdW-DF2": 0.0, "r²SCAN+rVV10": 0.0, "optB88-vdW": 0.0, "RPBE": 0.0}, {"member": "tetragonal MoSi₂(112)", "note": "SiO leaves as fast as its vapour pressure in the model allows at 550 to 650 °C in rev-vdW-DF2; 550 to 650 °C in optB88-vdW; 425 to 475 °C in RPBE. That rate is an upper bound, and the pressure can be several powers of ten off, so any etching, onset or end of growth there is unsure. Near or below the simulated amounts of O*, DFT's layers rebuild the face or react, so their saturation is unsure, and a real face may go on reacting.", "rev-vdW-DF2": 0.0, "r²SCAN+rVV10": 0.0, "optB88-vdW": 0.0, "RPBE": 0.0}], "agreement": {"margin": 25.0, "all methods but RPBE": {"on_each_member's_sign": {"agree": 0, "disagree": 0, "too_close_to_tell": 5}, "on_each_pair's_order": {"agree": 0, "disagree": 0, "too_close_to_tell": 10}}, "all methods": {"on_each_member's_sign": {"agree": 0, "disagree": 0, "too_close_to_tell": 5}, "on_each_pair's_order": {"agree": 0, "disagree": 0, "too_close_to_tell": 10}}, "r²SCAN+rVV10 against rev-vdW-DF2": {"on_each_member's_sign": {"agree": 0, "disagree": 0, "too_close_to_tell": 5}, "on_each_pair's_order": {"agree": 0, "disagree": 0, "too_close_to_tell": 10}, "mean_difference": 0.0, "mean_absolute_difference_as_percent_of_the_mean_size": null, "mean_absolute_difference_in_changes_between_members_as_percent_of_their_mean_size": null}, "optB88-vdW against rev-vdW-DF2": {"on_each_member's_sign": {"agree": 0, "disagree": 0, "too_close_to_tell": 5}, "on_each_pair's_order": {"agree": 0, "disagree": 0, "too_close_to_tell": 10}, "mean_difference": 0.0, "mean_absolute_difference_as_percent_of_the_mean_size": null, "mean_absolute_difference_in_changes_between_members_as_percent_of_their_mean_size": null}, "RPBE against rev-vdW-DF2": {"on_each_member's_sign": {"agree": 0, "disagree": 0, "too_close_to_tell": 5}, "on_each_pair's_order": {"agree": 0, "disagree": 0, "too_close_to_tell": 10}, "mean_difference": 0.0, "mean_absolute_difference_as_percent_of_the_mean_size": null, "mean_absolute_difference_in_changes_between_members_as_percent_of_their_mean_size": null}}}]}